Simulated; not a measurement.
{"title": "A radical breaks one of a surface atom's bonds (the etchant: Cl; the surface: Ge(110), with one H on each top Ge atom; the site: 1; the bond: to *GeH (a chain bond); the atom's end groups: Cl; the atom's bonds to the solid: 3; the atom that the radical attacks: the reacting one)", "sort": "a radical breaks one of a surface atom's bonds", "series": [{"series": "A radical breaks one of a surface atom's bonds (the etchant: Cl; the surface: Ge(110), with one H on each top Ge atom; the site: 1; the atom's end groups: Cl; the atom's bonds to the solid: 3; the atom that the radical attacks: the reacting one; the kind of bond: one to the solid)", "what_changes": "the bond", "here": "to *GeH (a chain bond)"}, {"series": "A radical breaks one of a surface atom's bonds (the etchant: Cl; the atom's end groups: Cl; the atom's bonds to the solid: 3; the atom that the radical attacks: the reacting one; the kind of bond: one to the solid)", "what_changes": "the surface and its site, and where an atom has unlike bonds the one that breaks", "here": "Ge(110), with one H on each top Ge atom; site 1; (*Ge)(*GeH)₂GeCl; bond to *GeH (a chain bond)"}, {"series": "A radical breaks one of a surface atom's bonds (the etchant: Cl; the surface: Ge(110), with one H on each top Ge atom; the site: 1; the atom's end groups at first: Cl; the atom that the radical attacks: the reacting one; the kind of bond: one to the solid; the earlier steps' gas: HCl)", "what_changes": "the number of earlier steps on that atom, and where an atom has unlike bonds the one that breaks", "here": "0, (*Ge)(*GeH)₂GeCl, bond to *GeH (a chain bond)"}, {"series": "A radical breaks one of a surface atom's bonds (the etchant: X; the surface: Ge(110), with one H on each top Ge atom; the site: 1; the bond: to *GeH (a chain bond); the atom's end groups: X; the atom's bonds to the solid: 3; the atom that the radical attacks: the reacting one)", "what_changes": "the halogen X", "here": "Cl"}], "method": "The structures were to be converged with r²SCAN+rVV10 on a slab, in the DFT code, after any search for them with a learned potential.", "no_result": "The search with the potential found no path. Nor did the potential find a product that holds together.", "run_times": ["r²SCAN+rVV10 relaxation, with the learned potential PET-MAD choosing the steps, 5 runs (84 to 85 atoms): 113 to 2,233 s each on 16 vCPUs (Intel Xeon).", "r²SCAN+rVV10 single point, with a search for lower electronic states, 5 runs (84 to 85 atoms): 164 to 580 s each on 16 vCPUs (AMD EPYC, AMD EPYC 9755, Intel Xeon).", "search for the step's paths with the learned potential PET-MAD and D3(BJ), 2 runs (85 atoms): 1,379 to 3,132 s each on 16 vCPUs (AMD EPYC).", "starts for a second search with the learned potential PET-MAD and D3(BJ), 2 runs (85 atoms): 123 to 214 s each on 8 vCPUs (AMD EPYC).", "searches for saddles and their ends with a learned potential, and not DFT, 2 runs (85 atoms): 84 to 86 s each on one shared H100.", "search for the lowest product with the learned potential PET-MAD and D3(BJ), 2 runs (85 atoms): 121 to 205 s each on 16 vCPUs (AMD EPYC).", "r²SCAN+rVV10 relaxation of a molecule in the DFT code, with the learned potential PET-MAD choosing the steps (1 atoms): 75 s on 8 vCPUs (AMD EPYC).", "r²SCAN+rVV10 single point of a molecule in the DFT code, with a search for lower electronic states (1 atoms): 127 s on 8 vCPUs (AMD EPYC).", "single points on a second search's paths with the learned potential PET-MAD and D3(BJ) (85 atoms): 23 s on 4 vCPUs (AMD EPYC).", "r²SCAN+rVV10 search for saddles and their ends in the DFT code, with the learned potential PET-MAD choosing the steps (85 atoms): 3,703 s on 16 vCPUs (Intel Xeon).", "rev-vdW-DF2 single point of a molecule in the DFT code, with a search for lower electronic states (1 atoms): 102 s on 8 vCPUs (AMD EPYC).", "RPBE single point of a molecule in the DFT code, with a search for lower electronic states (1 atoms): 35 s on 8 vCPUs (AMD EPYC).", "HSE06-D3(BJ) single point of a molecule in the DFT code, with a search for lower electronic states (1 atoms): 33 s on 8 vCPUs (AMD EPYC).", "rev-vdW-DF2 single point, with a search for lower electronic states, 2 runs (84 to 85 atoms): 108 to 113 s each on 16 vCPUs (AMD EPYC).", "RPBE single point, with a search for lower electronic states, 2 runs (84 to 85 atoms): 157 to 392 s each on 16 vCPUs (AMD EPYC 9755, Intel Xeon).", "HSE06-D3(BJ) single point, with a search for lower electronic states, 2 runs (84 to 85 atoms): 25 s each on one H100.", "r²SCAN+rVV10 force constants by finite differences in the DFT code, 2 runs (84 to 85 atoms): 1,037 to 2,756 s each on 16 vCPUs (AMD EPYC 9755, Intel Xeon).", "r²SCAN+rVV10 force constants by finite differences in the DFT code (1 atoms): 80 s on 8 vCPUs (AMD EPYC).", "search for open lines to the bond with the learned potential PET-MAD and D3(BJ) (85 atoms): 434 s on 16 vCPUs (AMD EPYC).", "r²SCAN+rVV10 search for a direct attack in the DFT code, with the learned potential PET-MAD choosing the steps, 5 runs (85 atoms): 1,684 to 7,955 s each on 16 vCPUs (AMD EPYC, Intel Xeon)."]}